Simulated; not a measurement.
{"series": "Adsorption of substituted benzenes on a free monolayer of MoS₂", "what_changes": "the substituent", "about": "These values are gathered from the members' own records, and the series may have further members that aren't given here. A pair of members is compared in the methods that have both. The methods disagree on it if two put it in opposite orders, each by more than any stated margin, and it's otherwise too close to tell if one is within that margin. Signs are counted likewise. A percentage is null where the mean size is within the margin. Agreement between methods doesn't show that they're right.", "quantities": [{"quantity": "adsorption energy, in eV", "methods_and_checks": ["Plane-wave PAW DFT, with one adsorbate in a periodic slab's cell. A learned potential proposed the poses, r²SCAN+rVV10 relaxed the best, and the other functionals took its lowest structure, which they relaxed again on metals and left as it was elsewhere, so another form may be lower in them. Each value is for the lowest structure found in which the adsorbate stays whole, counted from the clean slab and the free adsorbate, and is negative for binding. A member that reacted in every start, or in effect in its lowest structure, is missing. Reactions weren't searched for and no barrier was calculated, so a member with no remark on a lower product may be only metastable too. Members can also differ in their cell, as each one's coverage shows, and unlike surfaces in their slab's thickness and in how fully they're ended."], "members": [{"member": "C6H6", "note": "0.7 per nm²; no bond to the surface; its class is unchecked against measurements", "r²SCAN+rVV10": -0.5, "rev-vdW-DF2": -0.48, "RPBE-D3": -0.54, "HSE06-D3": -0.7, "ωB97M-V": -0.61}, {"member": "aniline", "note": "0.7 per nm²; no bond to the surface; its class is unchecked against measurements", "r²SCAN+rVV10": -0.64, "rev-vdW-DF2": -0.61, "RPBE-D3": -0.68, "HSE06-D3": -0.85, "ωB97M-V": -0.75}, {"member": "phenol", "note": "0.7 per nm²; no bond to the surface; its class is unchecked against measurements", "r²SCAN+rVV10": -0.58, "rev-vdW-DF2": -0.55, "RPBE-D3": -0.6, "HSE06-D3": -0.77, "ωB97M-V": -0.7}], "agreement": {"margin": 0.05, "all methods": {"on_each_member's_sign": {"agree": 3, "disagree": 0}, "on_each_pair's_order": {"agree": 2, "disagree": 0, "too_close_to_tell": 1}}, "rev-vdW-DF2 against r²SCAN+rVV10": {"on_each_member's_sign": {"agree": 3, "disagree": 0}, "on_each_pair's_order": {"agree": 3, "disagree": 0}, "mean_difference": 0.0267, "mean_absolute_difference_as_percent_of_the_mean_size": 4.7, "mean_absolute_difference_in_changes_between_members_as_percent_of_their_mean_size": 7.1}, "RPBE-D3 against r²SCAN+rVV10": {"on_each_member's_sign": {"agree": 3, "disagree": 0}, "on_each_pair's_order": {"agree": 3, "disagree": 0}, "mean_difference": -0.0333, "mean_absolute_difference_as_percent_of_the_mean_size": 5.8, "mean_absolute_difference_in_changes_between_members_as_percent_of_their_mean_size": 14.3}, "HSE06-D3 against r²SCAN+rVV10": {"on_each_member's_sign": {"agree": 3, "disagree": 0}, "on_each_pair's_order": {"agree": 3, "disagree": 0}, "mean_difference": -0.2, "mean_absolute_difference_as_percent_of_the_mean_size": 34.9, "mean_absolute_difference_in_changes_between_members_as_percent_of_their_mean_size": 14.3}, "ωB97M-V against r²SCAN+rVV10": {"on_each_member's_sign": {"agree": 3, "disagree": 0}, "on_each_pair's_order": {"agree": 2, "disagree": 0, "too_close_to_tell": 1}, "mean_difference": -0.113, "mean_absolute_difference_as_percent_of_the_mean_size": 19.8, "mean_absolute_difference_in_changes_between_members_as_percent_of_their_mean_size": 7.1}}}]}